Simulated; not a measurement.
{"solid": "MoB2", "about": "A crystal that was tested as a rival to conductors in their atomic layer deposition. It may be unstable, or no solid at these temperatures. It was relaxed from a database's structure, with no shaking. No other forms were searched, so this needn't be the lowest or the usual one.", "method": "Plane-wave PAW DFT, with no Hubbard U or spin–orbit coupling. rev-vdW-DF2 made the structures, and the other functionals are single points on those. Each energy had a search for lower electronic states, and is extrapolated to no smearing. optB88-vdW is close kin to rev-vdW-DF2, so their agreement shows little, and RPBE has no dispersion, which leaves layered and molecular crystals strained or unbound. Every functional's thermal terms come from rev-vdW-DF2's harmonic phonons (by phonopy), at a fixed volume, with no electronic, magnetic or configurational entropy. Melting, sublimation and other changes of phase are ignored.", "lab_check": "This sort of solid hasn't been checked against measurements here.", "formation_in_eV_an_atom": {"from": "solid Mo and α-boron", "static_energy": {"rev-vdW-DF2": -0.445, "r²SCAN+rVV10": -0.458, "optB88-vdW": -0.406, "RPBE": -0.44}, "agreement_on_that": "The methods agree on the sign, and range over 0.05 eV an atom, or 12% of their mean.", "enthalpy_at_298_K": {"rev-vdW-DF2": -0.453, "r²SCAN+rVV10": -0.467, "optB88-vdW": -0.414, "RPBE": -0.448}, "free_energy_at_200_°C": {"rev-vdW-DF2": -0.45, "r²SCAN+rVV10": -0.463, "optB88-vdW": -0.411, "RPBE": -0.445}, "free_energy_at_300_°C": {"rev-vdW-DF2": -0.45, "r²SCAN+rVV10": -0.463, "optB88-vdW": -0.411, "RPBE": -0.445}, "free_energy_at_400_°C": {"rev-vdW-DF2": -0.449, "r²SCAN+rVV10": -0.463, "optB88-vdW": -0.411, "RPBE": -0.445}}, "in_rev-vdW-DF2": {"space_group": "R-3m (166)", "volume_in_Å³_an_atom": 9.14, "shortest_distances_in_Å": {"B–B": 1.739, "B–Mo": 2.216, "Mo–Mo": 3.01}, "structure": {"cell": {"a_Å": 3.01, "b_Å": 3.01, "c_Å": 7.202, "alpha": 102.061, "beta": 90.0, "gamma": 60.0}, "fractional_positions": "B 0.8184 0.3631 0.5447; B 0.1816 0.6369 0.4553; B 0.3321 0.3358 0.0037; B 0.6679 0.6642 0.9963; Mo 0.9241 0.1518 0.2277; Mo 0.0759 0.8482 0.7723"}, "phonons": {"atoms_in_the_supercell": 54, "highest_in_cm⁻¹_with_no_LO–TO_splitting": 920, "zero_point_energy_in_eV_an_atom": 0.09, "entropy_at_298_K_in_J/K_a_mole_of_formula_units": 37.5}}, "run_times": ["rev-vdW-DF2 relaxation of a crystal (6 atoms): 9 s on 16 vCPUs (AMD EPYC).", "rev-vdW-DF2 single point, with a search for lower electronic states (6 atoms): 20 s on 16 vCPUs (AMD EPYC).", "r²SCAN+rVV10 single point, with a search for lower electronic states (6 atoms): 29 s on 16 vCPUs (AMD EPYC).", "optB88-vdW single point, with a search for lower electronic states (6 atoms): 18 s on 16 vCPUs (AMD EPYC).", "RPBE single point, with a search for lower electronic states (6 atoms): 14 s on 16 vCPUs (AMD EPYC).", "rev-vdW-DF2 forces for phonopy's finite displacements, in the DFT code (54 atoms): 93 s on 16 vCPUs (AMD EPYC)."]}